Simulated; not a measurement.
{"material": "amorphous Ge₂₁Si₉Se₄₅.₅Te₂₄.₅", "family": "chalcogenide glasses", "design": {"Ge": 21, "As": 0, "Sb": 0, "Si": 9, "Ga": 0, "chalcogens": {"Se": 65, "Te": 35}}, "nominal_atomic_percent": {"Ge": 21, "Si": 9, "Se": 45.5, "Te": 24.5}, "method": "One small cell of this glass, which a learned potential quenched from the melt. r²SCAN-D3 in the DFT code relaxed the atoms without spin, in a cell whose volume the potential had set, and HSE06 was run on the result. A gap lies between a cell's highest filled and lowest empty levels at Γ. The gap without tail states leaves about four orbitals per hundred atoms out of each band. The formation energy is from the elements' crystals, with no correction. The quench is many orders of magnitude faster than any real melt's, and the glass has no hydrogen or pores, so a deposited film may be denser or lighter. This composition may crystallise or unmix when it is really melted. In tests r²SCAN-D3 lowered the potential's resting cells by 20 to 75 meV/atom, so the potential's structures are approximate.", "check_against_measurements": "None of these values has been checked against measurements.", "atoms_in_the_cell": {"Ge": 17, "Se": 37, "Si": 7, "Te": 20}, "shows_crystalline_order": false, "formation_energy_ev_per_atom": -0.158, "r2scan_gap_ev": 0.195, "r2scan_gap_without_tail_states_ev": 1.42, "hse06_gap_ev": 0.4, "hse06_gap_without_tail_states_ev": 1.899, "relaxation": {"converged": true, "steps": 14, "energy_change_ev": -1.007, "largest_force_left_ev_per_angstrom": 0.042}, "structure_from_the_learned_potential": {"cubic_cell_side_angstrom": 13.908, "positions_angstrom": {"Ge": [[10.255, 0.127, 4.251], [0.458, 11.923, 3.681], [0.009, 7.749, 11.908], [9.02, 3.222, 5.915], [12.242, 8.827, 9.136], [6.81, 0.369, 5.637], [3.781, 4.133, 0.31], [7.159, 6.44, 6.967], [4.69, 10.127, 11.152], [4.911, 3.365, 5.202], [0.752, 10.844, 11.876], [4.479, 4.253, 7.589], [5.454, 12.091, 8.269], [11.029, 6.391, 6.513], [0.04, 1.071, 9.772], [12.423, 5.176, 12.424], [4.367, 10.188, 1.141]], "Se": [[6.496, 13.682, 13.442], [3.73, 10.65, 9.036], [11.215, 3.527, 11.256], [0.637, 9.106, 13.681], [4.18, 7.808, 11.287], [7.884, 1.655, 7.328], [11.564, 7.342, 12.063], [4.19, 5.126, 3.697], [0.92, 12.834, 9.181], [4.742, 13.289, 6.344], [0.27, 0.164, 4.725], [12.675, 0.75, 13.405], [11.662, 0.461, 9.576], [9.427, 1.875, 0.511], [11.874, 10.952, 7.878], [4.033, 3.802, 11.885], [6.229, 1.796, 3.857], [3.694, 11.317, 12.963], [9.892, 2.436, 3.832], [9.208, 13.355, 11.378], [5.206, 7.786, 6.442], [7.676, 5.072, 5.054], [7.394, 10.797, 7.799], [12.193, 11.263, 11.528], [5.721, 13.792, 9.897], [0.789, 5.518, 11.857], [5.899, 3.233, 0.886], [1.926, 3.117, 1.375], [7.077, 6.006, 12.69], [7.051, 10.444, 11.245], [2.796, 2.166, 4.969], [7.615, 2.725, 11.294], [8.36, 12.675, 4.755], [12.15, 4.31, 0.687], [6.258, 8.858, 0.592], [0.796, 9.013, 10.014], [3.552, 6.461, 0.691]], "Si": [[2.352, 3.835, 3.516], [6.197, 3.903, 12.631], [11.332, 2.59, 13.345], [7.016, 12.704, 11.434], [8.24, 1.028, 12.684], [12.622, 12.284, 9.547], [5.225, 7.254, 13.245]], "Te": [[2.722, 8.858, 2.777], [3.227, 2.321, 8.81], [6.566, 4.922, 8.949], [5.36, 12.013, 2.71], [6.641, 9.967, 5.508], [3.487, 13.889, 2.064], [9.227, 7.817, 7.728], [3.078, 6.415, 7.43], [10.711, 6.629, 3.916], [11.13, 12.854, 2.08], [0.207, 4.691, 4.514], [0.648, 3.018, 8.188], [13.326, 7.326, 7.194], [12.119, 10.653, 3.379], [11.01, 3.949, 7.412], [0.801, 1.716, 12.183], [2.205, 10.467, 4.94], [13.364, 7.075, 3.313], [1.303, 12.46, 1.276], [12.072, 13.892, 6.127]]}}, "structure_relaxed_by_dft": {"cubic_cell_side_angstrom": 13.908, "positions_angstrom": {"Ge": [[10.188, 0.092, 4.141], [0.273, 11.7, 3.614], [0.063, 7.891, 11.824], [9.118, 3.116, 5.972], [12.439, 8.961, 8.982], [6.809, 0.369, 5.736], [3.93, 4.083, 0.349], [7.232, 6.348, 7.089], [4.827, 10.082, 11.226], [4.575, 3.373, 5.338], [0.674, 11.105, 11.855], [4.245, 4.209, 7.713], [5.677, 12.0, 8.36], [11.017, 6.324, 6.571], [13.813, 1.184, 9.674], [12.414, 5.332, 12.245], [4.361, 10.205, 1.134]], "Se": [[6.479, 13.81, 13.514], [3.879, 10.637, 9.113], [11.221, 3.575, 11.215], [0.612, 9.231, 13.593], [4.454, 7.781, 11.251], [8.075, 1.501, 7.385], [11.588, 7.497, 11.696], [4.231, 5.136, 3.722], [0.7, 12.914, 9.03], [4.857, 13.14, 6.456], [0.138, 13.835, 4.742], [12.836, 0.931, 13.43], [11.528, 0.579, 9.621], [9.6, 1.873, 0.548], [11.726, 11.027, 7.81], [4.239, 3.727, 11.935], [6.02, 1.848, 4.101], [3.742, 11.309, 12.954], [9.84, 2.417, 3.81], [9.285, 13.296, 11.55], [5.561, 7.847, 6.239], [7.791, 4.975, 5.189], [7.617, 10.694, 7.908], [12.091, 11.249, 11.488], [5.905, 13.758, 9.929], [0.784, 5.642, 11.679], [6.085, 3.312, 1.022], [1.919, 3.305, 1.29], [7.263, 6.019, 12.779], [7.173, 10.489, 11.36], [2.438, 2.327, 4.94], [7.779, 2.745, 11.37], [8.196, 12.764, 4.555], [12.121, 4.575, 0.58], [6.299, 8.884, 0.677], [0.825, 9.192, 9.931], [3.608, 6.417, 0.532]], "Si": [[2.266, 4.028, 3.454], [6.378, 3.905, 12.738], [11.446, 2.733, 13.33], [7.084, 12.729, 11.585], [8.317, 1.028, 12.779], [12.44, 12.359, 9.55], [5.396, 7.252, 13.284]], "Te": [[2.736, 8.737, 2.743], [3.099, 2.1, 8.736], [6.407, 4.812, 8.97], [5.224, 12.06, 2.686], [7.064, 9.809, 5.602], [3.181, 13.869, 2.135], [9.289, 7.585, 8.055], [2.792, 6.224, 7.475], [10.581, 6.501, 3.974], [10.953, 12.766, 1.977], [0.032, 4.766, 4.273], [0.581, 2.944, 7.923], [13.358, 7.053, 7.429], [11.82, 10.598, 3.44], [11.05, 3.874, 7.489], [0.886, 1.744, 12.033], [2.239, 10.445, 4.771], [13.124, 7.22, 3.211], [1.108, 12.381, 1.23], [11.944, 13.75, 6.105]]}}, "run_times": ["a learned potential's quench at 0.5 K/ps in LAMMPS, 4 melts to a run, 4 runs (400 atoms): 3,956 to 8,664 s each on 4 vCPUs (AMD EPYC, Intel Xeon).", "a learned potential's quench of 6 small cells in LAMMPS (81 atoms): 229 s on 4 vCPUs (AMD EPYC).", "r²SCAN-D3 relaxation, 6 runs (79 to 82 atoms): 470 to 723 s each on 16 vCPUs (Intel Xeon).", "r²SCAN-D3 single point, 6 runs (79 to 82 atoms): 11 to 31 s each on 16 vCPUs (AMD EPYC, Intel Xeon).", "HSE06 single point, 6 runs (79 to 82 atoms): 32 to 91 s each on 16 vCPUs (AMD EPYC, Intel Xeon)."]}